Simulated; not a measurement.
{"series": "The size of an interstitial Ru in crystals with a gap, at the charge +2", "what_changes": "the host", "about": "These values are gathered from the members' own records, and the series may have further members that aren't given here. A pair of members is compared in the methods that have both. The methods disagree on it if two put it in opposite orders, each by more than any stated margin, and it's otherwise too close to tell if one is within that margin. Signs are counted likewise. A percentage is null where the mean size is within the margin. Agreement between methods doesn't show that they're right.", "quantities": [{"quantity": "the relaxation volume with the Fermi level tied to the conduction band's edge, in Å³", "methods_and_checks": ["Plane-wave PAW DFT, from supercells' stresses, with each method on its own lattice. Against measurements, and as a share of their mean size, HSE06 missed the volumes of 12 dopants in Si, Ge, GaAs and diamond by 20% on average, the pressure shifts of 16 levels in Si, Ge, GaAs and InP by 19%, and the traceless dipoles of 6 defects in Si and diamond by 26%, with every clear sign right. Most of those levels' shifts are largely the band's own. No other host was checked, and so no oxide or nitride."], "members": [{"member": "4H-SiC", "HSE06": 11.6, "DD-r²SCAN": 12.2, "r²SCAN": 12.5}, {"member": "monoclinic HfO2", "HSE06": 9.7, "DD-r²SCAN": 11.7, "r²SCAN": 11.4}, {"member": "wurtzite GaN", "HSE06": 25.4, "DD-r²SCAN": 25.3, "r²SCAN": 25.8}, {"member": "zinc-blende GaAs", "HSE06": 43.9, "DD-r²SCAN": 43.7, "r²SCAN": 43.2}, {"member": "α-Al2O3", "HSE06": 31.9, "DD-r²SCAN": 31.2, "r²SCAN": 31.9}], "agreement": {"margin": 0.7, "all methods": {"on_each_member's_sign": {"agree": 5, "disagree": 0}, "on_each_pair's_order": {"agree": 9, "disagree": 0, "too_close_to_tell": 1}}, "DD-r²SCAN against HSE06": {"on_each_member's_sign": {"agree": 5, "disagree": 0}, "on_each_pair's_order": {"agree": 9, "disagree": 0, "too_close_to_tell": 1}, "mean_difference": 0.32, "mean_absolute_difference_as_percent_of_the_mean_size": 2.9, "mean_absolute_difference_in_changes_between_members_as_percent_of_their_mean_size": 7.0}, "r²SCAN against HSE06": {"on_each_member's_sign": {"agree": 5, "disagree": 0}, "on_each_pair's_order": {"agree": 10, "disagree": 0}, "mean_difference": 0.46, "mean_absolute_difference_as_percent_of_the_mean_size": 3.0, "mean_absolute_difference_in_changes_between_members_as_percent_of_their_mean_size": 6.4}}}]}